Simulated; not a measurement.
{"formula": "Rb2PdTe3O12", "space_group": "R-3m", "property": "Bader charges", "method": {"name": "r²SCAN, with Bader's analysis of the density", "program": "our DFT code", "known_error": "In our tests on over 100 crystals, our DFT code's and VASP's mean charges of an element differed by 0.01 e in the median, and by about 0.3 e at most, in perchlorates, where our DFT code's match a calculation with all the electrons."}, "notes": ["Sites are numbered by element in the order of the structure's list, and are given only where an element's atoms differ by 0.05 e or more.", "A Bader charge is not an oxidation state: in a salt it's usually smaller, and in an alloy it also counts how the atoms share the space.", "Our own script averages the atoms' charges, and gives any maximum of the density on a bond between two like atoms of a non-metal or metalloid to those atoms.", "The values leave out spin–orbit coupling.", "The remaining notes are on the crystal's structure and ground state.", "In our tests on compounds of Rh, Ir, Pd, Pt or Au with oxygen or a halogen, the gap in r²SCAN was typically 30 to 50% narrower than HSE06's, which may itself be too wide."], "values": {"mean_charges_e": {"Rb": 0.91, "Pd": 1.62, "Te": 3.47, "O": -1.15}, "charges_of_unlike_sites_e": {"O1": -1.24, "O2": -1.06}, "mean_basin_volumes_Å3": {"Rb": 26.9, "Pd": 10.9, "Te": 8.5, "O": 14.0}}, "structure": {"cell": {"a": 7.22, "c": 17.146}, "sites": [["Rb", "6c", 0, 0, 0.3738], ["Pd", "3a", 0, 0, 0], ["Te", "9d", 0.5, 0, 0.5], ["O", "18h", 0.1309, 0.8691, 0.19], ["O", "18h", 0.137, 0.863, 0.9412]], "relaxed_in": "r²SCAN", "starting_structure": "a guess, made by putting other elements into another crystal's structure, and relaxing or resizing it with learned potentials"}, "ground_state": {"method": "r²SCAN", "program": "our DFT code", "energy_above_hull_meV_per_atom": 0, "magnetic_order": "none"}, "run_times": {"this_property": ["Our DFT code, r²SCAN single point with Bader charges (18 atoms, 175 k-points): 29 s on 4 vCPUs (Intel Xeon)."]}}